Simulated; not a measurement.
{"formula": "Fr2Pb(NO3)2Cl2", "space_group": "I4_1/amd", "property": "orbital make-up of the electronic states", "method": {"name": "r²SCAN, with Löwdin's projections of the states", "program": "our DFT code", "known_error": "In our tests on 61 crystals, our DFT code and VASP agreed within 0.05 eV on a centre and 1 point on a share nine times in ten, but another choice of orbitals often changes a share by 10 to 60% of itself, and typically moves a centre by 0.1 eV, or by 0.3 for an early metal's d and 0.7 for a metal's p."}, "notes": ["Our DFT code projects the states on free atoms' orbitals, made orthogonal by Löwdin's method, and our own script averages over energy, so counts and shares are approximate.", "A shell's centre is the mean energy of the middle 80% of its filled states, over all its element's atoms, and its marks are the means around their 10% and 90% points. Its count includes its share of the bonds, so a formally empty shell has one too.", "What a shell has below the lowest energy that is counted, as in the 2s bands of N, O and F, is left out, so its count can be short.", "Energies are from the valence-band top, and states are counted down to −12 eV, or −17 for Pb 6s. A shell may have gaps between its marks, so its centre is a mean and needn't be a level. Weight in a distant band can pull a mark far out, and the centre too.", "The shares of the highest filled and the lowest empty state are means over any states that are degenerate with them. Those within 0.3 eV can differ, since a flatter band nearby can outweigh that state.", "The rest of the states lies in shells that aren't named, such as most elements' outer s, or in no orbital, as between the atoms. Most metals' empty p shells aren't projected on, so their neighbours' counts and shares take in part of that weight.", "These states are calculated without spin–orbit coupling, which would split Pb 6p.", "The remaining notes are on the crystal's structure and ground state.", "Nearly all the compounds of Fr from which the hull is built are copies of like elements' compounds, so a missing competing phase is likelier than usual.", "The gap in r²SCAN is typically 20 to 30% too narrow, by our tests.", "With spin–orbit coupling a gap in r²SCAN is usually too narrow, so it needn't be nearer the real one than the gap without."], "values": {"filled_shells": {"Pb 6s": {"electrons_per_atom": 2.0, "centre_eV": -5.98, "lower_mark_eV": -7.9, "upper_mark_eV": -0.9}, "Pb 6p": {"electrons_per_atom": 0.9, "centre_eV": -3.16, "lower_mark_eV": -7.0, "upper_mark_eV": -1.6}, "N 2p": {"electrons_per_atom": 1.8, "centre_eV": -8.3, "lower_mark_eV": -8.9, "upper_mark_eV": -7.8}, "Cl 3p": {"electrons_per_atom": 5.6, "centre_eV": -1.85, "lower_mark_eV": -3.3, "upper_mark_eV": -1.2}, "O 2p": {"electrons_per_atom": 4.5, "centre_eV": -3.71, "lower_mark_eV": -8.7, "upper_mark_eV": -1.1}}, "shares_within_0.3_eV_of_the_valence_band_top_percent": {"Cl 3p": 61, "Pb 6s": 27, "O 2p": 9, "Pb 6p": 2, "the rest": 1}, "shares_within_0.3_eV_of_the_conduction_band_bottom_percent": {"O 2p": 51, "N 2p": 36, "Pb 6p": 6, "Cl 3p": 1, "the rest": 7}, "shares_of_the_highest_filled_state_percent": {"Cl 3p": 65, "Pb 6s": 28, "O 2p": 6, "the rest": 1}, "shares_of_the_lowest_empty_state_percent": {"O 2p": 45, "N 2p": 34, "Pb 6p": 8, "Cl 3p": 1, "the rest": 11}}, "structure": {"origin_choice": 2, "cell": {"a": 5.772, "c": 33.132}, "sites": [["Fr", "8e", 0, 0.25, 0.302], ["Pb", "4a", 0, 0.75, 0.125], ["N", "8e", 0, 0.25, 0.7788], ["Cl", "8e", 0, 0.25, 0.1163], ["O", "8e", 0, 0.25, 0.0085], ["O", "16h", 0, 0.0618, 0.7982]], "relaxed_in": "r²SCAN", "starting_structure": "a guess, made by putting other elements into another crystal's structure, with its cell estimated from like compounds, by learned potentials and a fit to DFT's volumes"}, "ground_state": {"method": "r²SCAN", "program": "our DFT code", "energy_above_hull_meV_per_atom": 0, "magnetic_order": "none"}, "run_times": {"this_property": ["Our DFT code, r²SCAN single point with density of states (26 atoms, 5×5×5 k-mesh, 10×10×10 k-mesh for the density of states): 2.0 min on 16 vCPUs (Intel Xeon)."]}}